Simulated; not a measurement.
{"formula": "Ta2V3Sn", "space_group": "P6_3/mmc", "property": "orbital make-up of the electronic states", "method": {"name": "r²SCAN, with Löwdin's projections of the states", "program": "our DFT code", "known_error": "In our tests on 61 crystals, our DFT code and VASP agreed within 0.05 eV on a centre and 1 point on a share nine times in ten, but another choice of orbitals often changes a share by 10 to 60% of itself, and typically moves a centre by 0.1 eV, or by 0.3 for an early metal's d and 0.7 for a metal's p."}, "notes": ["Our DFT code projects the states on free atoms' orbitals, made orthogonal by Löwdin's method, and our own script averages over energy, so counts and shares are approximate.", "A shell's centre is the mean energy of the middle 80% of its filled states, over all its element's atoms, and its marks are the means around their 10% and 90% points. Its count includes its share of the bonds, so a formally empty shell has one too.", "Energies are from the Fermi level, and states are counted down to −17 eV. A shell may have gaps between its marks, so its centre is a mean and needn't be a level. Weight in a distant band can pull a mark far out, and the centre too.", "Densities of states are of both spins, and are converged to about 5%, except beside narrow peaks and in dips. Those at the Fermi level are averaged over about 0.1 eV, so beside a steep edge they take in its tail.", "The rest of the states lies in shells that aren't named, such as most elements' outer s, or in no orbital, as between the atoms. Most metals' empty p shells aren't projected on, so their neighbours' counts and shares take in part of that weight.", "These states are calculated without spin–orbit coupling, which would split Sn 5p and Ta 5d."], "values": {"filled_shells": {"Ta 5d": {"electrons_per_atom": 4.0, "centre_eV": -1.78, "lower_mark_eV": -4.1, "upper_mark_eV": -0.4}, "V 3d": {"electrons_per_atom": 4.0, "centre_eV": -1.44, "lower_mark_eV": -3.3, "upper_mark_eV": -0.3}, "Sn 5s": {"electrons_per_atom": 1.3, "centre_eV": -8.7, "lower_mark_eV": -9.6, "upper_mark_eV": -4.4}, "Sn 5p": {"electrons_per_atom": 3.1, "centre_eV": -3.65, "lower_mark_eV": -5.6, "upper_mark_eV": -1.2}}, "states_at_the_fermi_level_per_eV_per_atom": 1.26, "mean_states_per_eV_per_atom_in_ranges_from_the_fermi_level": {"−1.5 to 0 eV": 1.3, "−0.3 to 0 eV": 1.33, "0 to 0.3 eV": 1.05, "0 to 1.5 eV": 0.64}, "shares_at_the_fermi_level_percent": {"V 3d": 59, "Ta 5d": 27, "Sn 5p": 3, "Sn 5s": 1, "the rest": 10}, "states_at_the_fermi_level_per_eV_per_atom_of_its_element": {"Ta 5d": 1.03, "V 3d": 1.48, "Sn 5s": 0.049, "Sn 5p": 0.21}}, "structure": {"cell": {"a": 5.057, "c": 8.676}, "sites": [["Ta", "4f", "1/3", "2/3", 0.0647], ["V", "6h", 0.8219, 0.6438, 0.25], ["Sn", "2a", 0, 0, 0]], "relaxed_in": "r²SCAN", "starting_structure": "a guess, made by putting other elements into another crystal's structure, and relaxing or resizing it with learned potentials"}, "ground_state": {"method": "r²SCAN", "program": "our DFT code", "energy_above_hull_meV_per_atom": 57, "magnetic_order": "none"}, "notes_on_the_results": {"notes": ["Within 1.5 eV of the Fermi level the density of states, per eV and atom and averaged over about 0.1 eV, is highest (1.93) at the lower end of that range. Within 1.5 eV of the Fermi level it is lowest (0.25) at +0.70 eV."]}, "run_times": {"this_property": ["Our DFT code, r²SCAN single point with density of states (12 atoms, 256 k-points, 1,800-point k-mesh for the density of states): 20 s on 16 vCPUs (AMD EPYC)."]}}